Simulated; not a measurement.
{"series": "Wet etching by F⁻, with 3 further water molecules: Si–H, with SiH₃ or GeH₃ on the centre", "what_changes": "the number of GeH₃ groups on the centre", "about": "These values are gathered from the members' own records, and the series may have further members that aren't given here. A pair of members is compared in the methods that have both. The methods disagree on it if two put it in opposite orders, each by more than any stated margin, and it's otherwise too close to tell if one is within that margin. Signs are counted likewise. A percentage is null where the mean size is within the margin. Agreement between methods doesn't show that they're right.", "quantities": [{"quantity": "the free-energy barrier at 25 °C, in kJ/mol, as the largest rise from the separate reactants, their complex or an intermediate", "methods_and_checks": ["Each cluster is a free molecule, whose name gives the bond that breaks after a dash, or as atoms 1 and 2 of its SMILES, and one step's rate isn't a film's etch rate. The functionals' values are def2-TZVPD single points by PySCF 2.15.1, in SMD water unless another continuum is named, on B3LYP-D4's structures, which a learned potential proposed, and with B3LYP-D4's vibrations. Any CCSD(T) is Psi4 1.11's DLPNO, with MP2's correction to the basis limit and ωB97M-V's solvation. The separate reactants are the cluster alone, and the etchant with its waters, each at 1 mol/L but for water, which is pure. Every method's barrier is along the path whose top is the lowest found by ωB97M-V, though it may start from a minimum beside that path, and every method's highest free energy is on that same path, which needn't be the lowest by the other methods. These calculations missed their check against measurements. ωB97M-V's barriers are 13 kJ/mol (17%) off on average for molecules in water, and order 49 of 53 clearly different pairs rightly, but its differences are about as far off as the measured ones are large. Against films' etch rates it's 27 kJ/mol (30%) off for Si, Ge and their compounds, and 44 (54%) too low for metals' oxides. It orders only 24 of 35 clear pairs of films rightly, and wrongly makes nitride faster than silica in dilute HF, and Ge slower than Si in H₂O₂."], "members": [{"member": "Si(SiH₃)₃–H", "note": "Direct.", "ωB97M-V": 129.8, "PBE0-D3(BJ)": 132.6, "r²SCAN-D4": 122.6, "LC-ωPBE-D3(BJ)": 137.1, "CCSD(T)": 140.4, "ωB97M-V in C-PCM": 141.3}, {"member": "Si(GeH₃)(SiH₃)₂–H", "note": "Associative.", "ωB97M-V": 130.7, "PBE0-D3(BJ)": 124.8, "r²SCAN-D4": 114.8, "LC-ωPBE-D3(BJ)": 136.2, "ωB97M-V in C-PCM": 130.0}, {"member": "Si(GeH₃)₂(SiH₃)–H", "note": "Associative.", "ωB97M-V": 130.0, "PBE0-D3(BJ)": 123.7, "r²SCAN-D4": 113.4, "LC-ωPBE-D3(BJ)": 135.5, "ωB97M-V in C-PCM": 128.6}, {"member": "Si(GeH₃)₃–H", "note": "Associative.", "ωB97M-V": 128.5, "PBE0-D3(BJ)": 121.2, "r²SCAN-D4": 110.7, "LC-ωPBE-D3(BJ)": 134.0, "ωB97M-V in C-PCM": 124.8}], "agreement": {"margin": 4.0, "all methods": {"on_each_member's_sign": {"agree": 4, "disagree": 0}, "on_each_pair's_order": {"agree": 0, "disagree": 0, "too_close_to_tell": 6}}, "PBE0-D3(BJ) against ωB97M-V": {"on_each_member's_sign": {"agree": 4, "disagree": 0}, "on_each_pair's_order": {"agree": 0, "disagree": 0, "too_close_to_tell": 6}, "mean_difference": -4.18, "mean_absolute_difference_as_percent_of_the_mean_size": 4.3, "mean_absolute_difference_in_changes_between_members_as_percent_of_their_mean_size": null}, "r²SCAN-D4 against ωB97M-V": {"on_each_member's_sign": {"agree": 4, "disagree": 0}, "on_each_pair's_order": {"agree": 0, "disagree": 0, "too_close_to_tell": 6}, "mean_difference": -14.4, "mean_absolute_difference_as_percent_of_the_mean_size": 11.1, "mean_absolute_difference_in_changes_between_members_as_percent_of_their_mean_size": null}, "LC-ωPBE-D3(BJ) against ωB97M-V": {"on_each_member's_sign": {"agree": 4, "disagree": 0}, "on_each_pair's_order": {"agree": 0, "disagree": 0, "too_close_to_tell": 6}, "mean_difference": 5.95, "mean_absolute_difference_as_percent_of_the_mean_size": 4.6, "mean_absolute_difference_in_changes_between_members_as_percent_of_their_mean_size": null}, "ωB97M-V in C-PCM against ωB97M-V": {"on_each_member's_sign": {"agree": 4, "disagree": 0}, "on_each_pair's_order": {"agree": 0, "disagree": 0, "too_close_to_tell": 6}, "mean_difference": 1.43, "mean_absolute_difference_as_percent_of_the_mean_size": 3.3, "mean_absolute_difference_in_changes_between_members_as_percent_of_their_mean_size": null}}}, {"quantity": "the path's highest free energy above the separate reactants at 25 °C, in kJ/mol", "methods_and_checks": ["Each cluster is a free molecule, whose name gives the bond that breaks after a dash, or as atoms 1 and 2 of its SMILES, and one step's rate isn't a film's etch rate. The functionals' values are def2-TZVPD single points by PySCF 2.15.1, in SMD water unless another continuum is named, on B3LYP-D4's structures, which a learned potential proposed, and with B3LYP-D4's vibrations. Any CCSD(T) is Psi4 1.11's DLPNO, with MP2's correction to the basis limit and ωB97M-V's solvation. The separate reactants are the cluster alone, and the etchant with its waters, each at 1 mol/L but for water, which is pure. Every method's barrier is along the path whose top is the lowest found by ωB97M-V, though it may start from a minimum beside that path, and every method's highest free energy is on that same path, which needn't be the lowest by the other methods. These calculations missed their check against measurements. ωB97M-V's barriers are 13 kJ/mol (17%) off on average for molecules in water, and order 49 of 53 clearly different pairs rightly, but its differences are about as far off as the measured ones are large. Against films' etch rates it's 27 kJ/mol (30%) off for Si, Ge and their compounds, and 44 (54%) too low for metals' oxides. It orders only 24 of 35 clear pairs of films rightly, and wrongly makes nitride faster than silica in dilute HF, and Ge slower than Si in H₂O₂."], "members": [{"member": "Si(SiH₃)₃–H", "ωB97M-V": 129.8, "PBE0-D3(BJ)": 132.6, "r²SCAN-D4": 122.6, "LC-ωPBE-D3(BJ)": 137.1, "CCSD(T)": 140.4, "ωB97M-V in C-PCM": 141.3}, {"member": "Si(GeH₃)(SiH₃)₂–H", "ωB97M-V": 130.7, "PBE0-D3(BJ)": 124.8, "r²SCAN-D4": 114.8, "LC-ωPBE-D3(BJ)": 136.2, "ωB97M-V in C-PCM": 130.0}, {"member": "Si(GeH₃)₂(SiH₃)–H", "ωB97M-V": 130.0, "PBE0-D3(BJ)": 123.7, "r²SCAN-D4": 113.4, "LC-ωPBE-D3(BJ)": 135.5, "ωB97M-V in C-PCM": 128.6}, {"member": "Si(GeH₃)₃–H", "ωB97M-V": 128.5, "PBE0-D3(BJ)": 121.2, "r²SCAN-D4": 110.7, "LC-ωPBE-D3(BJ)": 134.0, "ωB97M-V in C-PCM": 124.8}], "agreement": {"margin": 4.0, "all methods": {"on_each_member's_sign": {"agree": 4, "disagree": 0}, "on_each_pair's_order": {"agree": 0, "disagree": 0, "too_close_to_tell": 6}}, "PBE0-D3(BJ) against ωB97M-V": {"on_each_member's_sign": {"agree": 4, "disagree": 0}, "on_each_pair's_order": {"agree": 0, "disagree": 0, "too_close_to_tell": 6}, "mean_difference": -4.18, "mean_absolute_difference_as_percent_of_the_mean_size": 4.3, "mean_absolute_difference_in_changes_between_members_as_percent_of_their_mean_size": null}, "r²SCAN-D4 against ωB97M-V": {"on_each_member's_sign": {"agree": 4, "disagree": 0}, "on_each_pair's_order": {"agree": 0, "disagree": 0, "too_close_to_tell": 6}, "mean_difference": -14.4, "mean_absolute_difference_as_percent_of_the_mean_size": 11.1, "mean_absolute_difference_in_changes_between_members_as_percent_of_their_mean_size": null}, "LC-ωPBE-D3(BJ) against ωB97M-V": {"on_each_member's_sign": {"agree": 4, "disagree": 0}, "on_each_pair's_order": {"agree": 0, "disagree": 0, "too_close_to_tell": 6}, "mean_difference": 5.95, "mean_absolute_difference_as_percent_of_the_mean_size": 4.6, "mean_absolute_difference_in_changes_between_members_as_percent_of_their_mean_size": null}, "ωB97M-V in C-PCM against ωB97M-V": {"on_each_member's_sign": {"agree": 4, "disagree": 0}, "on_each_pair's_order": {"agree": 0, "disagree": 0, "too_close_to_tell": 6}, "mean_difference": 1.43, "mean_absolute_difference_as_percent_of_the_mean_size": 3.3, "mean_absolute_difference_in_changes_between_members_as_percent_of_their_mean_size": null}}}]}